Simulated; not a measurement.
{"reaction": "Ir(EtCp)(chd) + HCOOH → Ir(HCOO)(chd) + EtCpH", "what": "Protolysis in the gas: the HCOO of HCOOH takes the place of EtCp on Ir, and that leaves with its H.", "abbreviations": {"EtCpH": "1-ethylcyclopentadiene, C7H10", "EtCp": "ethylcyclopentadienyl, C7H9", "chd": "1,3-cyclohexadiene, C6H8", "HCOO": "formate"}, "about": "One reaction of two uncharged molecules in the gas. The first is a precursor for atomic layer or chemical vapour deposition, a fragment of one or the product of its earlier exchanges, and the other a co-reactant, etchant, by-product or radical that it may meet. Such reactions run where doses overlap, and are only analogues of those on a surface. The reaction was listed by rule, so the same pair may react faster in another way, and its molecules may never have been made. Each is taken as a monomer, though some, such as BH3 and many of Al's, dimerise. Formulas show which atoms are joined, and no multiple bonds.", "method": {"program": "PySCF 2.15.1, in Gaussian basis sets with density fitting. Elements beyond Kr have scalar-relativistic core potentials, and lighter ones no relativity.", "search": "The learned potential OrbMol-v2 searched each molecule's shapes, conformers and spins. It sought the path from random guesses with the bonds half made, and by drawing the free molecules together, and followed each saddle down on both sides. Isomers of one complex are taken to interconvert freely.", "structures": "The lowest few forms of each molecule and the lowest path's saddles were relaxed in ωB97X-D3(BJ), in def2-TZVP with def2-SVP on C and H. So were that path's intermediates, and the reactants' complex and the deepest one where the potential binds them by over 34 kJ/mol, in one whole spin. That functional also gave the harmonic vibrations (by finite differences), the dipoles, the Mayer bond orders and the Hirshfeld charges, whose free atoms are spherical, spin-restricted Hartree–Fock ones.", "energies": "Single points on those structures in def2-TZVPD, with no counterpoise correction. ωB97M-V is the main method, and each molecule has the spin that is lowest in it. Open shells are unrestricted, and so is a singlet saddle, pair's complex or molecule with a partly filled d shell, where ωB97X-D3(BJ) finds that lower. Those states were tested for stability only in that functional, from which the others start. The d⁰ molecules of Cr, Ru and Os were tested too, unless a doubt says otherwise, but are taken as open shells only where all four functionals prefer that by 8 kJ/mol or more, since exact exchange favours it. Other singlet molecules are restricted and untested. r²SCAN has no exact exchange, and usually puts barriers too low. Spin–orbit coupling is left out, but for the levels of free O, OH and halogen atoms, which are from separate first-order PBE0 runs in our DFT code.", "thermal_terms": "Ideal gases at 1 bar, of rigid rotors with unscaled harmonic vibrations, each in one conformer. The entropy of modes under about 100 cm⁻¹ is damped by Grimme's formula. All the methods share these terms.", "rates": "Transition-state theory from the free reactants over each saddle, with Eckart's tunnelling. That is in series with their meeting, as hard spheres 5 Å across, and with the products' parting, by detailed balance with such a meeting (or for a single product, with its falling apart at kT/h). They're forward rates, in the limit of high pressure, with any complex in a steady state. An error of 10 kJ/mol changes one eightfold at 300 °C. The shared entropies' error can be tenfold too, and isn't in the spread."}, "known_errors": ["Against measurements on small molecules, ωB97M-V missed three of our five marks. Its reaction enthalpies are off by 7 kJ/mol on average (8%) in 27 cases with no transition metal, which passed, and by 20 (24%) in 14 with one, which missed. Its 16 rates of abstraction are off threefold on average, which passed. Its 12 other rates are off twentyfold, and their changes between like cases by 106%, which missed. The worst are its only two of transition metals: Ti(NMe2)4 with NH3 is ten million times too slow, for no known reason, and Fe(CO)4 with H2, which changes spin, 20,000 times too fast. Its 20 activation energies are off by 7 kJ/mol (42%), which missed. In that order CCSD(T), which lacks that Ti case, is off by 6%, 16%, elevenfold, eightfold and 21%. Four more cases have no calculated rate. Nearly all the rates are of silanes and germanes, and none is of Mo, W, Ru, Rh or Ir, nor of an exchange between centres, a silylation, an addition to an oxo or a transfer of O.", "In 47 random cases with a rate, most of them small, a separate search from other random starts gave one over ten times higher in 1 (2%), by 300,000 times, and over ten times lower in 2.", "DFT refines only the potential's lowest saddle for a stage, unless that fails. "], "molecules": {"Ir(EtCp)(chd)": {"spin": "singlet", "reacting_bonds": ["Ir–C 2.19 Å, order 0.48; summed over that group's 5 donor atoms, 2.12"], "charges_e": ["Ir +0.15"], "dipole_D": 1.07, "symmetry_number": 1}, "HCOOH": {"spin": "singlet", "reacting_bonds": ["H–O 0.97 Å, order 0.95"], "dipole_D": 1.52, "symmetry_number": 1}, "Ir(HCOO)(chd)": {"spin": "singlet", "reacting_bonds": ["Ir–O 2.16 Å, order 0.40; summed over that group's 2 donor atoms, 0.81"], "charges_e": ["Ir +0.19"], "dipole_D": 1.64, "symmetry_number": 1}, "EtCpH": {"spin": "singlet", "reacting_bonds": ["H–C 1.11 Å, order 0.92"], "dipole_D": 0.76, "symmetry_number": 1}}, "reaction_enthalpy_at_298_K_kJ_mol": {"ωB97M-V": 125.4, "PW6B95-D3(BJ)": 124.6, "PBE0-D3(BJ)": 128.7, "r²SCAN-D4": 106.3, "range": "22.4 kJ/mol, 18% of their mean size", "signs": "agree"}, "of_which_zero_point_kJ_mol": -3.2, "reaction_entropy_at_298_K_J_mol_K": 23.0, "ωB97M-V_reaction_free_energy_at_1_bar_kJ_mol": {"100 °C": 116.8, "200 °C": 114.5, "300 °C": 112.3, "400 °C": 110.1}, "paths": [{"whole_spin": "singlet", "tries": 208, "path": "The lowest found. A lower one may exist.", "stages": [{"saddle_between": "the reactants' complex and the products' complex, by descents on the potential, whose saddle is like this one", "imaginary_mode_cm-1": "1496i", "enthalpy_over_the_free_reactants_at_298_K_kJ_mol": {"ωB97M-V": 144.8, "PW6B95-D3(BJ)": 144.2, "PBE0-D3(BJ)": 130.7, "r²SCAN-D4": 103.0, "range": "41.8 kJ/mol, 32% of their mean size", "signs": "agree"}, "of_which_zero_point_kJ_mol": -12.4, "entropy_at_298_K_J_mol_K": -174.1, "parting": ["Ir–C 2.24 Å, order 0.44; summed over that group's 5 donor atoms, 0.84", "H–O 1.25 Å, order 0.44"], "forming": ["Ir–O 2.15 Å, order 0.32; summed over that group's 2 donor atoms, 0.35", "H–C 1.39 Å, order 0.45"], "charge_on_the_first_reactants_atoms_e": 0.09, "structure_Å": "Ir 0.00 0.00 0.00; C 3.05 2.05 1.01; H 3.61 2.90 0.60; H 3.62 1.65 1.86; H 3.00 1.25 0.25; C 1.64 2.47 1.44; H 1.11 2.95 0.60; H 1.71 3.23 2.23; C 0.81 1.33 1.97; C -0.60 1.15 1.83; H -1.27 1.89 1.39; C -1.01 0.14 2.79; H -2.03 -0.24 2.89; C 0.09 -0.29 3.48; H 0.11 -1.08 4.23; C 1.27 0.39 2.96; H 2.17 0.57 3.55; C 0.73 -0.29 -1.94; H 1.69 -0.79 -2.11; C 0.65 1.11 -1.61; H 1.55 1.73 -1.54; C -0.66 1.56 -1.23; H -0.71 2.58 -0.82; C -1.89 1.12 -2.01; H -1.97 1.71 -2.94; H -2.79 1.36 -1.42; C -1.82 -0.39 -2.30; H -2.65 -0.92 -1.80; H -1.93 -0.60 -3.38; C -0.51 -0.98 -1.80; H -0.46 -2.08 -1.79; O 0.30 -1.95 0.85; C 1.38 -2.39 1.29; H 1.54 -3.49 1.22; O 2.32 -1.72 1.81; H 1.84 -0.65 2.23"}], "lowest_complexes_found": [{"what": "the reactants' complex", "enthalpy_over_the_free_reactants_at_298_K_kJ_mol": {"ωB97M-V": -29.3, "PW6B95-D3(BJ)": -27.8, "PBE0-D3(BJ)": -29.9, "r²SCAN-D4": -30.8, "range": "3.0 kJ/mol, 10% of their mean size", "signs": "agree"}, "entropy_at_298_K_J_mol_K": -154.9, "parting": ["Ir–C 2.19 Å, order 0.47; summed over that group's 5 donor atoms, 2.09", "H–O 0.99 Å, order 0.88"], "forming": ["Ir–O 3.52 Å, order 0.00", "H–C 2.63 Å, order 0.02"], "charge_on_the_first_reactants_atoms_e": 0.06}]}], "rates": {"°C": [100, 200, 300, 400], "log10_rate_constant_cm3_per_molecule_and_s": {"ωB97M-V": [-35.3, -31.1, -28.3, -26.3], "PW6B95-D3(BJ)": [-35.2, -31.0, -28.2, -26.2], "PBE0-D3(BJ)": [-33.8, -29.8, -27.2, -25.3], "r²SCAN-D4": [-30.0, -26.8, -24.7, -23.2], "range": [5.3, 4.3, 3.6, 3.1]}, "ωB97M-V_log10_chance_per_collision": [-25.8, -21.7, -18.9, -16.9], "ωB97M-V_limited_at_300_°C_by": "a saddle", "ωB97M-V_tunnelling_factor_at_the_highest_saddle": [3.6, 2.2, 1.7, 1.5]}, "run_times": ["search over shapes, conformers and spins, with the learned potential OrbMol-v2 (31 atoms): 228 s on 16 vCPUs (AMD EPYC).", "ωB97X-D3(BJ) relaxations and vibrations, and single points in four functionals, in PySCF (31 atoms): 3,992 s on 16 vCPUs (AMD EPYC).", "search over shapes, conformers and spins, with the learned potential OrbMol-v2, 3 runs (5 to 19 atoms): 21 to 65 s each on 4 vCPUs (AMD EPYC, Intel Xeon).", "ωB97X-D3(BJ) relaxations and vibrations, and single points in four functionals, in PySCF, 2 runs (5 to 17 atoms): 63 to 633 s each on 4 vCPUs (AMD EPYC).", "ωB97X-D3(BJ) relaxations and vibrations, and single points in four functionals, in PySCF (19 atoms): 1,806 s on 8 vCPUs (AMD EPYC).", "search for a reaction's path, with the learned potential OrbMol-v2, 2 runs (36 atoms): 1,304 to 5,089 s each on 16 vCPUs (AMD EPYC, Intel Xeon).", "ωB97X-D3(BJ) saddle search and vibrations, and single points in four functionals, in PySCF (36 atoms): 7,026 s on 16 vCPUs (AMD EPYC).", "ωB97X-D3(BJ) relaxation of a complex, its vibrations, and single points in four functionals, in PySCF (36 atoms): 7,962 s on 16 vCPUs (AMD EPYC)."]}